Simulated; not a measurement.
{"material": "I-42d ZnSiAs₂(110) on Fm-3m Mg₂Si(110)", "family": "junctions of semiconductors and insulators", "design": {"substrate": "Mg2Si", "film": "ZnSiAs2", "fit": 1}, "method": "One abrupt interface between two stoichiometric slabs in vacuum, at 0 K, with the film strained to the substrate. Indices are on the axes of each space group's standard setting. Each crystal was relaxed beforehand in r²SCAN+rVV10 in VASP. The learned potential PET-MAD ranked its faces and endings, and with D3 chose the arrangement, and but for magnetic metals and some other magnets set the film's thinning and inner displacements and each slab's far face, which DFT holds as they are. r²SCAN+rVV10 in our DFT code (PAW, 480 eV, dipole correction) relaxed up to 6 Å on each side of the interface, and the same atoms of each slab alone, for up to three pairs of endings. The values are those of the pair with the highest work of separation less the cost of its two cuts, which is the potential's less what the bare slabs gain in DFT. Band edges are those of the unstrained bulk crystals in HSE06, plus any spin–orbit shift from r²SCAN in VASP, lined up by the atoms' potentials in each slab's middle, and followed to the interface along any field there.", "check_against_measurements": {"summary": "The valence offsets were compared with published measurements on 103 pairs, whatever face was measured, and the conduction offsets on 40, many of them derived from measured gaps. They were 0.91 and 0.93 eV off (root mean square). Half of the valence offsets were within 0.38 eV, but 19 missed by over 1 eV, and the worst by 3.9 eV. Sorted afterwards, those with a face that is said to be made neutral by a partly filled plane, or with a warning of a field, did no better than predicting no change, and those with a gap of over 6 eV were about 1.2 eV off. The work and the dipole are unchecked. About a fifth of the library was added after this comparison: most of its magnets, ordered alloys and semimetals, every crystal of over 24 atoms, and those with Pr, Nd or a noble gas.", "properties": {"valence offset": {"bar": "missed, with a mean error in a change of 0.92 eV, against a bar of 0.35 and 1.76 for predicting no change", "least_change_taken_as_resolved": "0.95 eV"}, "conduction offset": {"bar": "missed, with a mean error in a change of 0.70 eV, against a bar of 0.35 and 1.42 for predicting no change", "least_change_taken_as_resolved": "0.95 eV"}}}, "known_limit": "Our DFT code often warns that a k-mesh, which is shifted off Γ, lacks the crystal's symmetry. For 107 bulk crystals with that warning, the HSE06 gaps were within 0.1 eV of VASP's. Its effect on the slabs is untested.", "warnings": ["Nothing tests how far the two crystals would react in time, or whether this interface could be grown. Other faces, endings or oxygen contents can give very different values."], "substrate": {"formula": "Mg2Si", "space_group": "Fm-3m", "lattice_lengths_A": [6.322, 6.322, 6.322], "face": "(110)", "cells_in_the_ending": 1, "outer_planes_before_relaxing": "Mg₂Si, Mg₂Si at 2.2 Å", "on_the_relaxed_bare_face": "each element's outermost atom lies at a depth of 0.0 Å for Si and 0.1 Å for Mg", "hse06_gap_eV": 0.54, "r2scan_rvv10_gap_without_spin_orbit_coupling_eV": 0.4, "spin_orbit_coupling_included": false, "bare_ionisation_energy_eV": 4.23, "bare_electron_affinity_eV": 3.69}, "film": {"formula": "ZnSiAs2", "space_group": "I-42d", "lattice_lengths_A": [5.592, 5.592, 10.902], "face": "(110)", "cells_in_the_ending": 1, "outer_planes_before_relaxing": "ZnSiAs₂, ZnSiAs₂ at 2.0 Å", "on_the_relaxed_bare_face": "each element's outermost atom lies at a depth of 0.0 Å for As, 0.8 Å for Zn and 0.9 Å for Si", "note": "The lattice lengths are the unstrained crystal's, and the bare levels the strained film's.", "hse06_gap_eV": 1.69, "r2scan_rvv10_gap_without_spin_orbit_coupling_eV": 1.37, "spin_orbit_coupling_included": true, "bare_ionisation_energy_eV": 5.34, "bare_electron_affinity_eV": 3.65}, "fit": "2 cells of ZnSiAs₂(110) on 3 of Mg₂Si(110), with [1-10] along [1-1-2], in 84.8 Å² and 186 atoms; the film is strained by +0.4% and −2.1% in the plane and +0.2% along its normal", "values": {"valence_offset_eV": -0.38, "conduction_offset_eV": 0.77, "work_of_separation_J_per_m2": 1.28, "shortest_distance_across_A": 2.43, "interface_dipole_eV": 0.73, "alignment": "straddling (type I), with the lower conduction edge in Mg₂Si and the higher valence edge in Mg₂Si"}, "standard_errors": {}, "definitions": {"valence_offset_eV": "The film's valence edge less the substrate's.", "conduction_offset_eV": "The film's conduction edge less the substrate's.", "work_of_separation_J_per_m2": "The energy to part the interface into two relaxed slabs, with the film still strained.", "shortest_distance_across_A": "The shortest distance between an atom of the substrate and one of the film.", "interface_dipole_eV": "How far joining raises the film's levels against the substrate's, from where a common vacuum level puts them."}, "search": ["the learned potential PET-MAD, with D3's dispersion, relaxed 32 placings, and has a work of separation of 1.40 J/m² for this one", "Mg₂Si ends, before relaxing and in one cell of its face, in Mg₂Si, Mg₂Si at 2.2 Å", "ZnSiAs₂ ends, before relaxing and in one cell of its face, in ZnSiAs₂, ZnSiAs₂ at 2.0 Å"], "other_endings": [], "bonding": "shortest distance across 2.43 Å (As–Si, the film's atom first); contacts within 1.17 times their covalent radii and 0.7 Å of both atoms' shortest: As–Si 2.4 per nm² at 2.43–2.49 Å, Zn–Si 2.4 per nm² at 2.44–2.46 Å, As–Mg 8.3 per nm² at 2.67–2.96 Å, Si–Mg 4.7 per nm² at 2.78–2.85 Å, Zn–Mg 2.4 per nm² at 2.81–2.91 Å", "structure": {"cell_A": [[4.47, 6.322, 0.0], [-8.94, 6.322, 0.0], [0.0, 0.0, 57.6]], "symbols": "Mg Mg Si Mg Mg Si Mg Mg Si Mg Mg Si Mg Mg Si Mg Mg Si Mg Mg Si Mg Mg Si Mg Mg Si Mg Mg Si Mg Mg Si Mg Mg Si Mg Mg Si Mg Mg Si Mg Mg Si Mg Mg Si Mg Mg Si Mg Mg Si Mg Mg Si Mg Mg Si Mg Mg Si Mg Mg Si Mg Mg Si Mg Mg Si Mg Mg Si Mg Mg Si Mg Mg Si Mg Mg Si Mg Mg Si Mg Mg Si As Zn Si As As Zn Si As As Zn Si As As Zn Si As As Zn Si As As Zn Si As As Zn Si As As Zn Si As As Zn Si As As Zn Si As As Zn Si As As Zn Si As As Zn Si As As Zn Si As As Zn Si As As Zn Si As As Zn Si As As Zn Si As As Zn Si As As Zn Si As As Zn Si As As Zn Si As As Zn Si As As Zn Si As", "substrate_atoms": 90, "positions_from_the_learned_potential_A": [[-4.47, 10.93, 6.73], [-4.47, 8.03, 6.72], [-2.24, 9.48, 6.61], [-2.23, 7.93, 8.85], [-2.23, 11.04, 8.85], [-4.47, 6.32, 8.83], [-4.47, 11.06, 11.1], [-4.47, 7.9, 11.1], [-2.24, 9.48, 11.1], [-2.24, 7.9, 13.34], [-6.71, 4.74, 13.34], [-4.47, 6.32, 13.34], [-4.47, 11.06, 15.57], [-4.47, 7.9, 15.57], [-2.24, 9.48, 15.57], [-2.24, 7.9, 17.81], [-2.24, 11.06, 17.81], [-4.47, 6.32, 17.81], [-4.47, 11.06, 20.04], [-4.47, 7.9, 20.04], [-2.24, 9.48, 20.04], [-2.26, 7.91, 22.28], [-6.68, 4.74, 22.28], [-4.47, 6.32, 22.3], [-4.5, 11.01, 24.42], [-4.45, 7.93, 24.59], [-2.23, 9.49, 24.53], [-1.77, 8.01, 26.8], [-2.5, 10.99, 26.81], [-4.66, 6.31, 26.7], [-0.0, 4.61, 6.73], [-0.0, 1.7, 6.72], [2.23, 3.16, 6.61], [-6.7, 7.93, 8.85], [2.24, 4.72, 8.85], [-8.94, 6.32, 8.83], [0.0, 4.74, 11.1], [-0.0, 1.58, 11.1], [2.24, 3.16, 11.1], [-6.71, 7.9, 13.34], [2.24, 4.74, 13.34], [0.0, 0.0, 13.34], [-0.0, 4.74, 15.57], [-0.0, 1.58, 15.57], [2.24, 3.16, 15.57], [-6.71, 7.9, 17.81], [2.24, 4.74, 17.81], [0.0, 0.0, 17.81], [0.0, 4.74, 20.04], [-0.0, 1.58, 20.04], [2.24, 3.16, 20.04], [-6.68, 7.89, 22.26], [2.23, 4.74, 22.25], [-8.94, 6.32, 22.27], [-0.0, 4.71, 24.39], [-0.03, 1.63, 24.46], [-6.71, 9.44, 24.45], [-6.81, 7.94, 26.82], [2.27, 4.76, 26.54], [-0.04, 0.05, 26.6], [-4.47, 4.61, 6.73], [-0.0, 8.03, 6.72], [-2.24, 3.16, 6.61], [-2.23, 1.61, 8.85], [-2.23, 4.72, 8.85], [0.0, 6.32, 8.83], [-4.47, 4.74, 11.1], [0.0, 7.9, 11.1], [-2.24, 3.16, 11.1], [2.24, 7.9, 13.34], [-2.24, 4.74, 13.34], [-0.0, 6.32, 13.34], [-4.47, 4.74, 15.57], [0.0, 7.9, 15.57], [-2.24, 3.16, 15.57], [-2.24, 1.58, 17.81], [-2.24, 4.74, 17.81], [-0.0, 6.32, 17.81], [-4.47, 4.74, 20.04], [0.0, 7.9, 20.04], [-2.24, 3.16, 20.04], [-2.24, 1.58, 22.24], [-2.26, 4.76, 22.25], [-0.01, 6.32, 22.21], [-4.46, 4.71, 24.57], [0.03, 7.9, 24.37], [-2.25, 3.2, 24.43], [2.13, 7.93, 26.55], [-2.11, 4.76, 26.84], [0.08, 6.26, 26.48], [-2.09, 3.43, 50.99], [-6.37, 8.86, 50.15], [-4.16, 11.81, 50.14], [-6.58, 6.46, 50.67], [3.39, 6.65, 48.66], [-1.19, 2.78, 48.74], [-5.55, 5.86, 48.64], [1.12, 3.51, 48.52], [-6.64, 6.66, 46.67], [-4.46, 12.2, 46.6], [-6.71, 9.01, 46.61], [-2.25, 3.45, 46.6], [1.1, 3.45, 44.69], [-5.6, 5.86, 44.64], [-1.12, 2.7, 44.64], [3.38, 6.68, 44.59], [-2.2, 3.52, 42.71], [-6.71, 9.03, 42.66], [-4.48, 12.18, 42.66], [-6.72, 6.61, 42.61], [3.34, 6.61, 40.73], [-1.12, 2.7, 40.68], [-5.59, 5.86, 40.68], [1.15, 3.52, 40.63], [-6.67, 6.68, 38.75], [-4.48, 12.19, 38.7], [-6.71, 9.02, 38.7], [-2.25, 3.45, 38.65], [1.1, 3.45, 36.77], [-5.6, 5.86, 36.72], [-1.12, 2.7, 36.72], [3.38, 6.68, 36.67], [-2.2, 3.52, 34.78], [-6.71, 9.03, 34.73], [-4.48, 12.18, 34.74], [-6.72, 6.61, 34.69], [3.33, 6.62, 32.81], [-1.1, 2.7, 32.79], [-5.6, 5.86, 32.76], [1.17, 3.51, 32.7], [-6.68, 6.7, 30.83], [-4.49, 12.21, 30.79], [-6.66, 9.06, 30.77], [-2.21, 3.4, 30.76], [1.22, 3.39, 28.75], [1.01, 5.97, 28.72], [-1.15, 2.85, 28.69], [3.4, 6.76, 28.76], [-4.32, 9.75, 50.99], [0.33, 8.86, 50.15], [-1.93, 5.49, 50.14], [0.13, 6.46, 50.67], [-3.32, 6.65, 48.66], [-3.43, 9.1, 48.74], [1.16, 5.86, 48.64], [-1.12, 9.83, 48.52], [0.06, 6.66, 46.67], [-2.22, 5.88, 46.6], [-0.01, 9.01, 46.61], [-4.49, 9.77, 46.6], [-1.13, 9.77, 44.69], [1.11, 5.86, 44.64], [-3.36, 9.03, 44.64], [-3.32, 6.68, 44.59], [-4.44, 9.84, 42.71], [-0.01, 9.03, 42.66], [-2.24, 5.86, 42.66], [-0.02, 6.61, 42.61], [-3.37, 6.61, 40.73], [-3.36, 9.02, 40.68], [1.11, 5.86, 40.68], [-1.09, 9.84, 40.63], [0.03, 6.68, 38.75], [-2.24, 5.87, 38.7], [-0.01, 9.02, 38.7], [-4.49, 9.77, 38.65], [-1.13, 9.77, 36.77], [1.11, 5.86, 36.72], [-3.36, 9.03, 36.72], [-3.32, 6.68, 36.67], [-4.44, 9.84, 34.78], [-0.01, 9.03, 34.73], [-2.24, 5.86, 34.74], [-0.02, 6.61, 34.69], [-3.39, 6.64, 32.82], [-3.35, 9.04, 32.78], [1.11, 5.85, 32.75], [-1.07, 9.83, 32.72], [-0.01, 6.64, 30.81], [-2.29, 5.78, 30.85], [0.04, 8.98, 30.82], [-4.45, 9.81, 30.75], [-1.04, 9.67, 28.87], [-5.44, 5.78, 29.0], [-3.44, 9.16, 28.7], [-3.18, 6.73, 28.67]], "relaxed_positions_A": [[-4.47, 10.93, 6.73], [-4.47, 8.03, 6.72], [-2.24, 9.48, 6.61], [-2.23, 7.93, 8.85], [-2.23, 11.04, 8.85], [-4.47, 6.32, 8.83], [-4.47, 11.06, 11.1], [-4.47, 7.9, 11.1], [-2.24, 9.48, 11.1], [-2.24, 7.9, 13.34], [-6.71, 4.74, 13.34], [-4.47, 6.32, 13.34], [-4.47, 11.06, 15.57], [-4.47, 7.9, 15.57], [-2.24, 9.48, 15.57], [-2.24, 7.9, 17.81], [-2.24, 11.06, 17.81], [-4.47, 6.32, 17.81], [-4.47, 11.06, 20.04], [-4.47, 7.9, 20.04], [-2.24, 9.48, 20.04], [-2.26, 7.9, 22.27], [-6.68, 4.74, 22.29], [-4.47, 6.32, 22.31], [-4.51, 11.02, 24.43], [-4.45, 7.93, 24.6], [-2.23, 9.49, 24.54], [-1.74, 8.02, 26.81], [-2.53, 10.99, 26.83], [-4.65, 6.3, 26.73], [-0.0, 4.61, 6.73], [-0.0, 1.7, 6.72], [2.23, 3.16, 6.61], [-6.7, 7.93, 8.85], [2.24, 4.72, 8.85], [-8.94, 6.32, 8.83], [0.0, 4.74, 11.1], [0.0, 1.58, 11.1], [2.24, 3.16, 11.1], [-6.71, 7.9, 13.34], [2.24, 4.74, 13.34], [0.0, 0.0, 13.34], [0.0, 4.74, 15.57], [0.0, 1.58, 15.57], [2.24, 3.16, 15.57], [-6.71, 7.9, 17.81], [2.24, 4.74, 17.81], [0.0, 0.0, 17.81], [0.0, 4.74, 20.04], [0.0, 1.58, 20.04], [2.24, 3.16, 20.04], [-6.68, 7.89, 22.27], [2.23, 4.74, 22.25], [-8.94, 6.32, 22.28], [0.01, 4.71, 24.39], [-0.04, 1.64, 24.46], [-6.7, 9.43, 24.46], [-6.83, 7.94, 26.83], [2.27, 4.76, 26.54], [-0.06, 0.05, 26.62], [-4.47, 4.61, 6.73], [-0.0, 8.03, 6.72], [-2.24, 3.16, 6.61], [-2.23, 1.61, 8.85], [-2.23, 4.72, 8.85], [0.0, 6.32, 8.83], [-4.47, 4.74, 11.1], [0.0, 7.9, 11.1], [-2.24, 3.16, 11.1], [2.24, 7.9, 13.34], [-2.24, 4.74, 13.34], [0.0, 6.32, 13.34], [-4.47, 4.74, 15.57], [0.0, 7.9, 15.57], [-2.24, 3.16, 15.57], [-2.24, 1.58, 17.81], [-2.24, 4.74, 17.81], [0.0, 6.32, 17.81], [-4.47, 4.74, 20.04], [0.0, 7.9, 20.04], [-2.24, 3.16, 20.04], [-2.23, 1.58, 22.24], [-2.26, 4.76, 22.25], [-0.01, 6.32, 22.22], [-4.46, 4.7, 24.57], [0.03, 7.89, 24.38], [-2.25, 3.21, 24.44], [2.14, 7.91, 26.54], [-2.1, 4.73, 26.83], [0.08, 6.25, 26.51], [-2.08, 3.42, 51.03], [-6.37, 8.85, 50.19], [-4.16, 11.81, 50.18], [-6.57, 6.46, 50.71], [3.39, 6.64, 48.7], [-1.19, 2.78, 48.78], [-5.54, 5.86, 48.68], [1.12, 3.51, 48.56], [-6.64, 6.65, 46.71], [-4.45, 12.19, 46.64], [-6.71, 9.0, 46.65], [-2.25, 3.44, 46.64], [1.11, 3.44, 44.74], [-5.59, 5.86, 44.68], [-1.12, 2.7, 44.69], [3.39, 6.68, 44.64], [-2.2, 3.51, 42.75], [-6.71, 9.02, 42.7], [-4.47, 12.18, 42.71], [-6.72, 6.6, 42.65], [3.34, 6.6, 40.77], [-1.12, 2.7, 40.72], [-5.59, 5.86, 40.72], [1.15, 3.51, 40.67], [-6.67, 6.67, 38.79], [-4.47, 12.18, 38.74], [-6.71, 9.02, 38.74], [-2.25, 3.44, 38.69], [1.11, 3.44, 36.81], [-5.59, 5.86, 36.76], [-1.12, 2.7, 36.76], [3.39, 6.68, 36.71], [-2.2, 3.51, 34.83], [-6.71, 9.02, 34.78], [-4.47, 12.18, 34.78], [-6.72, 6.6, 34.73], [3.33, 6.61, 32.85], [-1.09, 2.7, 32.83], [-5.59, 5.85, 32.79], [1.18, 3.5, 32.73], [-6.67, 6.7, 30.86], [-4.49, 12.21, 30.82], [-6.66, 9.06, 30.79], [-2.19, 3.41, 30.79], [1.21, 3.4, 28.78], [1.02, 5.97, 28.75], [-1.15, 2.83, 28.73], [3.4, 6.75, 28.8], [-4.32, 9.74, 51.03], [0.34, 8.85, 50.19], [-1.92, 5.48, 50.18], [0.13, 6.46, 50.71], [-3.32, 6.64, 48.7], [-3.43, 9.1, 48.78], [1.16, 5.86, 48.68], [-1.11, 9.83, 48.56], [0.07, 6.65, 46.71], [-2.22, 5.87, 46.64], [-0.01, 9.0, 46.65], [-4.48, 9.76, 46.64], [-1.13, 9.76, 44.74], [1.11, 5.86, 44.68], [-3.36, 9.02, 44.69], [-3.32, 6.68, 44.64], [-4.43, 9.84, 42.75], [-0.0, 9.02, 42.7], [-2.24, 5.86, 42.71], [-0.01, 6.6, 42.65], [-3.36, 6.6, 40.77], [-3.36, 9.02, 40.72], [1.11, 5.86, 40.72], [-1.08, 9.84, 40.67], [0.04, 6.67, 38.79], [-2.24, 5.86, 38.74], [-0.0, 9.02, 38.74], [-4.48, 9.76, 38.69], [-1.13, 9.76, 36.81], [1.11, 5.86, 36.76], [-3.36, 9.02, 36.76], [-3.32, 6.68, 36.71], [-4.43, 9.84, 34.83], [-0.0, 9.02, 34.78], [-2.24, 5.86, 34.78], [-0.01, 6.6, 34.73], [-3.38, 6.63, 32.85], [-3.34, 9.04, 32.81], [1.11, 5.84, 32.79], [-1.06, 9.83, 32.75], [0.0, 6.64, 30.85], [-2.29, 5.8, 30.85], [0.06, 8.99, 30.85], [-4.46, 9.81, 30.8], [-1.05, 9.66, 28.92], [-5.44, 5.79, 29.01], [-3.43, 9.19, 28.77], [-3.18, 6.78, 28.68]], "largest_force_eV_per_A": 0.035}, "run_times": ["structure search with the learned potential PET-MAD and D3 (186 atoms): 309 s on 16 vCPUs (AMD EPYC).", "r²SCAN+rVV10 potentials and edges of a bulk crystal in our DFT code, 2 runs (3 to 8 atoms): 5 to 8 s each on 16 vCPUs (AMD EPYC).", "HSE06 band edges of a bulk crystal in our DFT code, 2 runs (3 to 8 atoms): 7 to 18 s each on 16 vCPUs (AMD EPYC, Intel Xeon).", "r²SCAN+rVV10 relaxation of a slab in our DFT code, 3 runs (90 to 186 atoms): 64 to 250 s each on 16 vCPUs (AMD EPYC).", "r²SCAN+rVV10 single point of a slab in our DFT code, 3 runs (90 to 186 atoms): 52 to 328 s each on 16 vCPUs (AMD EPYC)."]}